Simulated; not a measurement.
{"series": "Wet etching by H₂O₂ with HF, as an oxidant, with 3 further water molecules: MH with three M′H₃ groups, one of which leaves", "what_changes": "the elements M and M′", "about": "These values are gathered from the members' own records, and the series may have further members that aren't given here. A pair of members is compared in the methods that have both. The methods disagree on it if two put it in opposite orders, each by more than any stated margin, and it's otherwise too close to tell if one is within that margin. Signs are counted likewise. A percentage is null where the mean size is within the margin. Agreement between methods doesn't show that they're right.", "quantities": [{"quantity": "the free-energy barrier at 25 °C, in kJ/mol, as the largest rise from the separate reactants, their complex or an intermediate", "methods_and_checks": ["Each cluster is a free molecule, whose name gives the bond that breaks after a dash, or as atoms 1 and 2 of its SMILES, and one step's rate isn't a film's etch rate. The functionals' values are def2-TZVPD single points by PySCF 2.15.1, in SMD water unless another continuum is named, on B3LYP-D4's structures, which a learned potential proposed, and with B3LYP-D4's vibrations. Any CCSD(T) is Psi4 1.11's DLPNO, with MP2's correction to the basis limit and ωB97M-V's solvation. The separate reactants are the cluster alone, and the etchant with its waters, each at 1 mol/L but for water, which is pure. Every method's barrier is along the path whose top is the lowest found by ωB97M-V, though it may start from a minimum beside that path, and every method's highest free energy is on that same path, which needn't be the lowest by the other methods. These calculations missed their check against measurements. ωB97M-V's barriers are 13 kJ/mol (17%) off on average for molecules in water, and order 49 of 53 clearly different pairs rightly, but its differences are about as far off as the measured ones are large. Against films' etch rates it's 27 kJ/mol (30%) off for Si, Ge and their compounds, and 44 (54%) too low for metals' oxides. It orders only 24 of 35 clear pairs of films rightly, and wrongly makes nitride faster than silica in dilute HF, and Ge slower than Si in H₂O₂.", "In our oxidations by peroxides, ωB97M-V is on average 14 kJ/mol (about 12% of the barrier) above CCSD(T) at 100 highest saddles whose O–O is over 1.7 Å, by up to 49, but on average level with it at 292 shorter ones. So a barrier with a long O–O is probably too high, and its choice between two mechanisms with unlike O–O lengths is unreliable.", "The products' complex is the lowest oxidised form that was found, which may lie further steps beyond the last saddle.", "The etchant's parts start together, and the cost of bringing them together from a dilute bath is left out."], "members": [{"member": "SiH(SiH₃)₂–SiH₃", "note": "Oxidation in several steps. Its zero leaves out the coming together of HF and H₂O₂ from a dilute bath, whose free energy is +10 kJ/mol by ωB97M-V at 1 mol/L, from three waters round each.", "ωB97M-V": 124.2, "PBE0-D3(BJ)": 112.4, "LC-ωPBE-D3(BJ)": 141.6, "ωB97M-V in C-PCM": 135.1}, {"member": "SiH(GeH₃)₂–GeH₃", "note": "Oxidation in several steps. Its zero leaves out the coming together of HF and H₂O₂ from a dilute bath, whose free energy is +10 kJ/mol by ωB97M-V at 1 mol/L, from three waters round each.", "ωB97M-V": 138.2, "PBE0-D3(BJ)": 122.1, "LC-ωPBE-D3(BJ)": 159.1, "ωB97M-V in C-PCM": 149.9}, {"member": "GeH(SiH₃)₂–SiH₃", "note": "Oxidation in several steps. Its zero leaves out the coming together of HF and H₂O₂ from a dilute bath, whose free energy is +10 kJ/mol by ωB97M-V at 1 mol/L, from three waters round each.", "ωB97M-V": 126.3, "PBE0-D3(BJ)": 113.3, "LC-ωPBE-D3(BJ)": 143.7, "ωB97M-V in C-PCM": 135.8}, {"member": "GeH(GeH₃)₂–GeH₃", "note": "Oxidation in one step. Its zero leaves out the coming together of HF and H₂O₂ from a dilute bath, whose free energy is +10 kJ/mol by ωB97M-V at 1 mol/L, from three waters round each. Its record lists a doubt.", "ωB97M-V": 160.5, "PBE0-D3(BJ)": 137.0, "r²SCAN-D4": 96.7, "LC-ωPBE-D3(BJ)": 185.6, "ωB97M-V in C-PCM": 164.6}]}, {"quantity": "the path's highest free energy above the separate reactants at 25 °C, in kJ/mol", "methods_and_checks": ["Each cluster is a free molecule, whose name gives the bond that breaks after a dash, or as atoms 1 and 2 of its SMILES, and one step's rate isn't a film's etch rate. The functionals' values are def2-TZVPD single points by PySCF 2.15.1, in SMD water unless another continuum is named, on B3LYP-D4's structures, which a learned potential proposed, and with B3LYP-D4's vibrations. Any CCSD(T) is Psi4 1.11's DLPNO, with MP2's correction to the basis limit and ωB97M-V's solvation. The separate reactants are the cluster alone, and the etchant with its waters, each at 1 mol/L but for water, which is pure. Every method's barrier is along the path whose top is the lowest found by ωB97M-V, though it may start from a minimum beside that path, and every method's highest free energy is on that same path, which needn't be the lowest by the other methods. These calculations missed their check against measurements. ωB97M-V's barriers are 13 kJ/mol (17%) off on average for molecules in water, and order 49 of 53 clearly different pairs rightly, but its differences are about as far off as the measured ones are large. Against films' etch rates it's 27 kJ/mol (30%) off for Si, Ge and their compounds, and 44 (54%) too low for metals' oxides. It orders only 24 of 35 clear pairs of films rightly, and wrongly makes nitride faster than silica in dilute HF, and Ge slower than Si in H₂O₂.", "In our oxidations by peroxides, ωB97M-V is on average 14 kJ/mol (about 12% of the barrier) above CCSD(T) at 100 highest saddles whose O–O is over 1.7 Å, by up to 49, but on average level with it at 292 shorter ones. So a barrier with a long O–O is probably too high, and its choice between two mechanisms with unlike O–O lengths is unreliable.", "The products' complex is the lowest oxidised form that was found, which may lie further steps beyond the last saddle.", "The etchant's parts start together, and the cost of bringing them together from a dilute bath is left out."], "members": [{"member": "SiH(SiH₃)₂–SiH₃", "ωB97M-V": 124.2, "PBE0-D3(BJ)": 112.4, "LC-ωPBE-D3(BJ)": 141.6, "ωB97M-V in C-PCM": 135.1}, {"member": "SiH(GeH₃)₂–GeH₃", "ωB97M-V": 138.2, "PBE0-D3(BJ)": 122.1, "LC-ωPBE-D3(BJ)": 159.1, "ωB97M-V in C-PCM": 149.9}, {"member": "GeH(SiH₃)₂–SiH₃", "ωB97M-V": 126.3, "PBE0-D3(BJ)": 113.3, "LC-ωPBE-D3(BJ)": 143.7, "ωB97M-V in C-PCM": 135.8}, {"member": "GeH(GeH₃)₂–GeH₃", "ωB97M-V": 160.5, "PBE0-D3(BJ)": 137.0, "r²SCAN-D4": 96.7, "LC-ωPBE-D3(BJ)": 185.6, "ωB97M-V in C-PCM": 164.6}]}]}